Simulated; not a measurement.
{"property": "wetting of a surface by a metal: the energies of its first pseudomorphic layers", "metal": "Re", "substrate": "bare θ-TaN(0001), ending in Ta", "series": ["Whole layers on bare θ-TaN(0001), ending in Ta, by the metal", "Whole layers of Re, by the substrate"], "slab": "The slab was cut from the bulk crystal, with 7 atomic layers, and Ta outermost on both sides. The lowest 3 are held at the bulk's places. Its cell has 7 atoms. θ-TaN has the structure of WC, and isn't the usual hexagonal phase, ε. Barrier films are mostly cubic or amorphous.", "method": "Plane-wave PAW DFT, with a dipole correction, a 16×16 k-mesh and 0.15 eV of Gaussian smearing, from which the energies are extrapolated to none. r²SCAN+rVV10 (cutoff 510 eV) chose the structures. PBEsol (510 eV), rev-vdW-DF2 (510 eV) and RPBE (510 eV) relaxed those again wherever they give a value, with no wider search. All are on r²SCAN+rVV10's lattice. In the DFT code each final energy had a search for lower electronic states with collinear spins, which doesn't try every magnetic order. There is no spin–orbit, zero-point or thermal term, and no vibrations were calculated. The free atom is in each method's lowest state, which needn't be the real atom's.", "search": "Each layer has one atom in the face's smallest cell. It was relaxed from several symmetric places on each of the lowest stacks so far. Each method then relaxed the best again from a shifted start with no symmetry, while the other places may be saddles. The face's smallest cell allows nothing with a longer period, such as a slightly denser or looser layer, a dislocation, a ripple, or an alloy or antiferromagnetic order within a layer, any of which could lie lower. The clean face is unreconstructed too, which favours wetting where the real one reconstructs.", "definitions": "A layer's energy is the best stack's with it less the best without it, for each atom, over the unstrained bulk metal. If the first is negative, a whole layer is lower than large islands on this bare surface, so the metal wets it in equilibrium. If it's positive, this pseudomorphic layer alone doesn't wet.", "known_errors": "This method missed our own mark against measurements. In r²SCAN+rVV10 the first layer's sign gave the observed growth in 29 of 35 pairs, and wrongly said 'wets' in 1 and 'does not wet' in 5, while guessing that metals alone are wetted gets 29. Most of the latter misses are cobalt's. Real growth needn't be in equilibrium, and no nitride or carbide was among those pairs. On twelve of their own faces, metals' layers, which should be zero, were within 0.04 eV of it (about 1% of their cohesive energies). The smallest cell can hold a layer that isn't stable. ", "doubts": ["Some of these results are doubtful; see the notes after them."], "layers'_energies_over_the_bulk_metal_eV": {"layer 1": {"r²SCAN+rVV10": 0.25, "PBEsol": 0.34, "rev-vdW-DF2": 0.28, "RPBE": 0.24}, "layer 2": {"r²SCAN+rVV10": -0.02, "PBEsol": -0.05, "rev-vdW-DF2": -0.09, "RPBE": -0.15}, "layer 3": {"r²SCAN+rVV10": 0.32, "PBEsol": 0.33, "rev-vdW-DF2": 0.29, "RPBE": 0.27}}, "agreement_on_the_sign": {"layer 1": "all 4 methods agree", "layer 2": "too close to tell, as a value is within 0.04 eV of zero", "layer 3": "all 4 methods agree"}, "first_layer's_change_of_the_surface_energy_J_per_m2": {"r²SCAN+rVV10": 0.53, "PBEsol": 0.72, "rev-vdW-DF2": 0.6, "RPBE": 0.51}, "first_layer's_binding_against_free_atoms_eV": {"r²SCAN+rVV10": 7.71, "PBEsol": 8.45, "rev-vdW-DF2": 7.81, "RPBE": 6.81}, "free_atom's_unpaired_electrons": {"r²SCAN+rVV10": 5.0, "PBEsol": 5.0, "rev-vdW-DF2": 5.0, "RPBE": 5.0}, "bulk_metal_cohesive_energy_eV": {"r²SCAN+rVV10": 7.96, "PBEsol": 8.79, "rev-vdW-DF2": 8.08, "RPBE": 7.05}, "in_r²SCAN+rVV10": {"surface_cell_ang": [[2.537, -1.465], [0.0, 2.93]], "bulk_metal": "hcp, with a = 2.752 Å and c = 4.453 Å", "principal_strains_of_the_layers_percent": {"against its own hcp (0001)": [6.5, 6.5]}, "clean_slab": {"work_function_eV": 5.23}, "with 1 layer": {"neighbours_beneath_from_the_first_layer_up": ["2 Ta at 2.53 Å"], "top_layer's_other_places_over_this_one_eV": {"1 Ta at 2.47 Å": 0.16, "3 Ta at 2.79 Å, and straight above N at a depth of 3.69 Å": 0.31, "1 Ta at 2.55 Å, and straight above Ta at a depth of 2.55 Å": 1.32}, "bader_charges_from_the_first_layer_up_e": [-0.52], "Hirshfeld_moments_from_the_first_layer_up_muB": [0.0], "top_layer's_d_band_centre_within_-10_to_8_eV_of_the_Fermi_level_eV": -0.61, "work_function_eV": 4.66, "atoms_ang": ["Ta 0.000 0.000 2.000", "N 0.846 1.465 3.440", "Ta 0.000 0.000 4.880", "N 0.846 1.465 6.324", "Ta -0.002 0.003 7.766", "N 0.845 1.466 9.181", "Ta 0.030 -0.052 10.671", "Re 1.304 -2.259 12.739"]}, "with 2 layers": {"neighbours_beneath_from_the_first_layer_up": ["2 Ta at 2.73 Å", "1 Re at 2.59 Å and 2 Re at 2.60 Å"], "bader_charges_from_the_first_layer_up_e": [-0.26, -0.09], "Hirshfeld_moments_from_the_first_layer_up_muB": [0.0, 0.0], "top_layer's_d_band_centre_within_-10_to_8_eV_of_the_Fermi_level_eV": -0.44, "work_function_eV": 4.91, "atoms_ang": ["Ta 0.000 0.000 2.000", "N 0.846 1.465 3.440", "Ta 0.000 0.000 4.880", "N 0.846 1.465 6.320", "Ta -0.002 0.003 7.767", "N 0.844 1.468 9.181", "Ta 0.010 -0.018 10.658", "Re 1.216 -2.107 12.960", "Re 2.054 -3.558 14.932"]}, "with 3 layers": {"neighbours_beneath_from_the_first_layer_up": ["2 Ta at 2.66 Å", "2 Re at 2.68 Å and 1 Re at 2.84 Å", "2 Re at 2.58 Å and 1 Re at 2.67 Å, and straight above Re at a depth of 4.13 Å"], "bader_charges_from_the_first_layer_up_e": [-0.42, 0.12, -0.1], "Hirshfeld_moments_from_the_first_layer_up_muB": [0.0, 0.0, 0.0], "top_layer's_d_band_centre_within_-10_to_8_eV_of_the_Fermi_level_eV": -0.44, "work_function_eV": 4.8, "atoms_ang": ["Ta 0.000 0.000 2.000", "N 0.846 1.465 3.440", "Ta 0.000 0.000 4.880", "N 0.846 1.465 6.321", "Ta -0.002 0.002 7.767", "N 0.845 1.467 9.181", "Ta 0.017 -0.030 10.660", "Re 1.242 -2.152 12.877", "Re 2.173 -3.764 15.017", "Re 3.818 -6.613 17.008"]}}, "notes_on_the_results": {"doubts": ["The clean slab is magnetic in r²SCAN+rVV10, which may be an artefact, and the energies there include whatever of that magnetism the metal quenches."]}, "run_times": ["r²SCAN+rVV10 relaxation of a clean slab (7 atoms): 147 s on 16 vCPUs (AMD EPYC).", "r²SCAN+rVV10 relaxation of whole layers, with the search for lower states, in the DFT code, 40 runs (8 to 10 atoms): 217 to 3,212 s each on 8 vCPUs (AMD EPYC, Intel Xeon).", "r²SCAN+rVV10 relaxation of whole layers from a shifted start, with no symmetry, in the DFT code, 3 runs (8 to 10 atoms): 225 to 275 s each on 8 vCPUs (AMD EPYC).", "PBEsol relaxation of a clean slab (7 atoms): 6 s on 16 vCPUs (AMD EPYC).", "PBEsol relaxation of whole layers, with the search for lower states, in the DFT code, 3 runs (8 to 10 atoms): 162 to 191 s each on 8 vCPUs (AMD EPYC).", "PBEsol relaxation of whole layers from a shifted start, with no symmetry, in the DFT code, 3 runs (8 to 10 atoms): 56 to 70 s each on 8 vCPUs (AMD EPYC).", "rev-vdW-DF2 relaxation of a clean slab (7 atoms): 6 s on 16 vCPUs (AMD EPYC).", "rev-vdW-DF2 relaxation of whole layers, with the search for lower states, in the DFT code, 3 runs (8 to 10 atoms): 210 to 227 s each on 8 vCPUs (AMD EPYC).", "rev-vdW-DF2 relaxation of whole layers from a shifted start, with no symmetry, in the DFT code, 3 runs (8 to 10 atoms): 60 to 81 s each on 8 vCPUs (AMD EPYC).", "RPBE relaxation of a clean slab (7 atoms): 6 s on 16 vCPUs (AMD EPYC).", "RPBE relaxation of whole layers, with the search for lower states, in the DFT code, 3 runs (8 to 10 atoms): 215 to 229 s each on 8 vCPUs (AMD EPYC).", "RPBE relaxation of whole layers from a shifted start, with no symmetry, in the DFT code, 3 runs (8 to 10 atoms): 71 to 88 s each on 8 vCPUs (AMD EPYC).", "r²SCAN+rVV10 single point of a clean slab, with the search for lower states, in the DFT code (7 atoms): 146 s on 16 vCPUs (AMD EPYC).", "r²SCAN+rVV10 states of a free atom in the DFT code (1 atoms): 32 s on 8 vCPUs (AMD EPYC).", "r²SCAN+rVV10 relaxation of a bulk metal in the DFT code (2 atoms): 18 s on 8 vCPUs (AMD EPYC).", "PBEsol single point of a clean slab, with the search for lower states, in the DFT code (7 atoms): 39 s on 16 vCPUs (AMD EPYC).", "PBEsol states of a free atom in the DFT code (1 atoms): 14 s on 8 vCPUs (AMD EPYC).", "PBEsol relaxation of a bulk metal in the DFT code (2 atoms): 11 s on 8 vCPUs (AMD EPYC).", "rev-vdW-DF2 single point of a clean slab, with the search for lower states, in the DFT code (7 atoms): 39 s on 16 vCPUs (AMD EPYC).", "rev-vdW-DF2 states of a free atom in the DFT code (1 atoms): 25 s on 8 vCPUs (AMD EPYC).", "rev-vdW-DF2 relaxation of a bulk metal in the DFT code (2 atoms): 15 s on 8 vCPUs (AMD EPYC).", "RPBE single point of a clean slab, with the search for lower states, in the DFT code (7 atoms): 40 s on 16 vCPUs (AMD EPYC).", "RPBE states of a free atom in the DFT code (1 atoms): 13 s on 8 vCPUs (AMD EPYC).", "RPBE relaxation of a bulk metal in the DFT code (2 atoms): 11 s on 8 vCPUs (AMD EPYC)."]}